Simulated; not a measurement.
{"material": "amorphous Si₆₃Y₁₉Mg₁₈ oxynitride with 36% N", "family": "silicate, aluminate and oxynitride glasses", "design": {"Al": 0, "Mg": 18, "Sr": 0, "La": 0, "Y": 19, "Sc": 0, "Ta": 0, "Ti": 0, "nitrogen": 36}, "nominal_atomic_percent": {"Si": 25.59, "Y": 7.72, "Mg": 7.31, "O": 38.0, "N": 21.38}, "method": "One small cell of this glass, which a learned potential quenched from the melt. r²SCAN in the DFT code relaxed the atoms without spin, in a cell whose volume the potential had set, and HSE06 was run on the result. A gap lies between a cell's highest filled and lowest empty levels at Γ, so tail and defect states count. The formation energy is from the elements' crystals and O₂ and N₂ molecules, with no correction. The quench is many orders of magnitude faster than any real melt's, and the glass has no hydrogen or pores, so a deposited film may be denser or lighter. This composition may crystallise, unmix or lose nitrogen when it is really melted.", "check_against_measurements": "None of these values has been checked against measurements.", "atoms_in_the_cell": {"Mg": 6, "N": 18, "O": 30, "Si": 21, "Y": 6}, "shows_crystalline_order": false, "formation_energy_ev_per_atom": -2.328, "r2scan_gap_ev": 3.573, "hse06_gap_ev": 4.492, "relaxation": {"converged": true, "steps": 7, "energy_change_ev": -0.149, "largest_force_left_ev_per_angstrom": 0.037}, "structure_from_the_learned_potential": {"cubic_cell_side_angstrom": 10.04, "positions_angstrom": {"Mg": [[4.69, 6.8, 1.816], [8.974, 3.755, 3.67], [2.43, 1.629, 1.91], [4.196, 3.615, 4.551], [5.192, 0.586, 0.795], [5.741, 0.163, 8.261]], "N": [[5.509, 6.51, 9.268], [8.135, 1.924, 3.036], [6.877, 4.964, 7.328], [0.378, 1.862, 6.206], [7.498, 8.68, 8.738], [8.243, 6.75, 0.588], [0.466, 1.539, 1.483], [9.419, 0.786, 8.903], [2.242, 8.02, 8.131], [8.686, 9.502, 1.273], [0.902, 4.253, 4.626], [0.707, 4.391, 7.202], [5.661, 0.436, 2.716], [0.903, 5.383, 9.987], [8.834, 4.139, 9.352], [5.873, 2.347, 4.767], [8.572, 5.265, 5.152], [6.323, 9.727, 6.37]], "O": [[2.95, 10.025, 2.892], [2.858, 2.895, 5.948], [3.85, 5.566, 3.779], [6.788, 0.902, 9.788], [9.516, 4.781, 2.084], [3.193, 3.163, 2.827], [5.129, 1.743, 7.264], [6.295, 8.08, 1.15], [3.992, 4.73, 8.048], [0.088, 9.981, 3.533], [4.597, 8.034, 3.67], [4.001, 4.92, 1.079], [8.009, 2.371, 7.408], [3.456, 6.986, 5.958], [5.8, 3.169, 2.235], [2.889, 7.35, 1.27], [6.121, 3.64, 9.165], [5.875, 6.214, 5.206], [3.901, 2.208, 0.574], [4.22, 0.264, 5.065], [1.809, 0.093, 9.911], [0.821, 7.166, 3.17], [1.622, 8.775, 5.491], [4.245, 9.657, 9.332], [2.605, 0.634, 7.509], [0.692, 6.726, 6.156], [7.879, 7.428, 6.345], [7.911, 7.77, 3.332], [8.936, 9.764, 6.592], [1.28, 2.702, 9.171]], "Si": [[9.271, 5.343, 0.579], [9.239, 1.267, 7.209], [4.325, 3.437, 1.616], [4.442, 6.737, 4.718], [5.547, 1.082, 5.826], [6.858, 7.356, 9.72], [5.551, 5.06, 8.434], [0.087, 5.246, 5.788], [7.559, 3.674, 8.299], [6.436, 1.899, 3.221], [1.255, 3.283, 5.994], [2.055, 7.627, 6.516], [0.452, 4.172, 8.86], [9.25, 0.828, 2.416], [2.764, 9.537, 8.638], [8.122, 10.032, 9.735], [7.277, 5.907, 5.975], [7.886, 8.019, 1.791], [0.642, 1.319, 9.881], [7.578, 8.888, 6.989], [4.463, 9.704, 3.538]], "Y": [[1.375, 8.735, 1.867], [2.023, 0.709, 5.236], [1.723, 5.31, 2.608], [9.556, 8.105, 4.682], [3.508, 2.597, 8.261], [2.981, 6.301, 9.405]]}}, "structure_relaxed_by_dft": {"cubic_cell_side_angstrom": 10.04, "positions_angstrom": {"Mg": [[4.688, 6.764, 1.795], [8.926, 3.799, 3.683], [2.458, 1.632, 1.897], [4.207, 3.611, 4.558], [5.2, 0.562, 0.783], [5.75, 0.163, 8.257]], "N": [[5.491, 6.494, 9.299], [8.135, 1.926, 3.038], [6.881, 4.98, 7.353], [0.389, 1.844, 6.199], [7.474, 8.679, 8.742], [8.229, 6.725, 0.609], [0.495, 1.468, 1.494], [9.402, 0.794, 8.903], [2.283, 7.999, 8.114], [8.683, 9.503, 1.277], [0.902, 4.255, 4.638], [0.722, 4.383, 7.214], [5.621, 0.486, 2.706], [0.913, 5.35, 10.032], [8.836, 4.147, 9.351], [5.885, 2.371, 4.768], [8.578, 5.298, 5.169], [6.335, 9.743, 6.383]], "O": [[2.928, 10.02, 2.911], [2.856, 2.885, 5.944], [3.918, 5.58, 3.73], [6.787, 0.897, 9.793], [9.498, 4.776, 2.093], [3.202, 3.16, 2.832], [5.128, 1.75, 7.26], [6.298, 8.098, 1.135], [3.999, 4.705, 8.082], [0.066, 9.96, 3.538], [4.597, 8.059, 3.675], [3.99, 4.909, 1.086], [8.02, 2.389, 7.385], [3.43, 6.954, 5.925], [5.814, 3.202, 2.249], [2.89, 7.346, 1.253], [6.141, 3.645, 9.185], [5.884, 6.255, 5.236], [3.921, 2.212, 0.58], [4.231, 0.302, 5.064], [1.818, 0.096, 9.872], [0.793, 7.174, 3.126], [1.615, 8.765, 5.472], [4.235, 9.676, 9.318], [2.622, 0.603, 7.458], [0.693, 6.724, 6.174], [7.893, 7.443, 6.368], [7.89, 7.8, 3.334], [8.933, 9.772, 6.587], [1.277, 2.688, 9.173]], "Si": [[9.262, 5.321, 0.592], [9.24, 1.268, 7.202], [4.342, 3.438, 1.627], [4.453, 6.754, 4.699], [5.569, 1.101, 5.825], [6.847, 7.348, 9.718], [5.555, 5.048, 8.46], [0.087, 5.247, 5.8], [7.562, 3.666, 8.304], [6.443, 1.922, 3.22], [1.256, 3.27, 6.0], [2.056, 7.624, 6.501], [0.45, 4.165, 8.875], [9.234, 0.823, 2.428], [2.768, 9.529, 8.606], [8.117, 10.025, 9.736], [7.284, 5.928, 6.007], [7.872, 8.024, 1.79], [0.635, 1.304, 9.877], [7.584, 8.9, 7.0], [4.457, 9.729, 3.549]], "Y": [[1.352, 8.766, 1.852], [2.017, 0.693, 5.207], [1.704, 5.303, 2.589], [9.541, 8.09, 4.668], [3.512, 2.558, 8.246], [2.953, 6.272, 9.413]]}}, "run_times": ["a learned potential's quench at 7 K/ps in LAMMPS, 4 melts to a run, 4 runs (399 to 401 atoms): 4,289 to 5,832 s each on 4 vCPUs (AMD EPYC).", "a learned potential's quench of 6 small cells in LAMMPS (81 atoms): 227 s on 4 vCPUs (Intel Xeon).", "r²SCAN relaxation, 6 runs (79 to 81 atoms): 38 to 175 s each on 16 vCPUs (Intel Xeon).", "r²SCAN single point, 6 runs (79 to 81 atoms): 6 to 12 s each on 16 vCPUs (AMD EPYC, Intel Xeon).", "HSE06 single point, 6 runs (79 to 81 atoms): 14 to 34 s each on 16 vCPUs (AMD EPYC, Intel Xeon)."]}